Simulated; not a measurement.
{"film": "amorphous In–Ga oxide (In:Ga = 2:1)", "defect": "one added F", "series": "Added F atoms in amorphous In–Ga oxide (In:Ga = 2:1), from site to site", "method": "Plane-wave PAW DFT in our DFT code, at the one k-point (¼, ¼, ¼) and at the film's own fixed lattice. r²SCAN found the structures, with the middle of a smooth cutoff at 330 eV in the searches and then at 540 eV. HSE06, DD-PBE0 and HISS are single points at those structures, at 510 eV. DD-PBE0 has 1/ε∞ = 0.259 of exact exchange, by the film's calculated ε∞, and HISS is a double range-separated hybrid. An even number of electrons was relaxed without spin, and then tested for a lower magnetic state in r²SCAN, but not in the hybrids. \"HSE06, relaxed\" is no single point, but has each structure converged again in HSE06. At each charge DFT relaxed starting structures about the site. Where a first round of those gave a form of the wanted sort, with an even number of electrons, a learned potential proposed more. The lowest form of that sort was taken, which needn't be the lowest in the cell. Where hops were searched, it then settled, step by step, into any lower minimum that it reaches with its charge kept, either over less than 0.2 eV or, if that minimum is no hop away, by a way no higher than its lowest hop. The film wasn't annealed about it. Only the ion F⁻ was searched, between the film's atoms or in the place of an O that it pushes out. The first starts lay within about 3.5 Å of the chosen O, and were followed wherever they relaxed to. A hop moves the defect by over 1.5 Å, or changes which anions are bonded to each other. It keeps its charge all the way, and in r²SCAN has a barrier back of at least 0.15 eV. Ways on which the charge leaves for a band weren't aimed at, and don't count. A move of under 2.5 Å counts only if the ion both loses a metal and gains one. Changing places with an O was hardly searched. A hop may only cross the void that it's in, and leaving that can take several times as much, so the lowest doesn't show how mobile it is. A hop's barrier is r²SCAN's highest saddle over the start, with no zero-point energy or correction for images. Where it has several, those within 0.1 eV of that one were tested too, and some lower ones, as where its prefactor is large. Its rate adds the waiting time over any of them that lengthens the wait by a quarter or more in some method. An untested one may still be the slowest. A rate is along that one way, and counts no time in any minimum but the start. A hop's end may fall further. A single hop may be undone, so these aren't the activation energies of diffusion. Climbing-image nudged elastic bands (NEBs) ran towards the likeliest neighbouring minima. A saddle was sought at each hump, and any that converged was relaxed down both sides, until saddles, or NEBs with no hump, joined the two ends, or a few rounds had run. The lowest hops found are given, with each sort of end in turn. Rates are from harmonic transition-state theory with quantum modes and no thermal expansion, times Skodje and Truhlar's tunnelling factor for a parabolic barrier. A prefactor is one saddle's rate divided by exp(−barrier/kT), so it includes the zero-point energy, which the barrier leaves out. Every method's rate has r²SCAN's prefactor, in which any other mode within 15 cm⁻¹ of zero counts as 15. The modes are the whole cell's, at the lower cutoff. Structures and charges are r²SCAN's. A way that was still unjoined after a few rounds of NEBs was dropped, unless those put it under every joined hop, in which case more were run. In, Ga and Zn count as bonded to O, F or N within 2.65, 2.35 and 2.5 Å, and to Cl within 0.35 more. Two anions are bonded within 2.1 Å, or 2.3 with Cl. A metal's count of O leaves out an added O₂. Its bond to O is broken or made if it passes that length by 0.15 Å on both sides.", "film's_making": "The film is modelled by 8 cubic, periodic and stoichiometric cells of 180 atoms, with no surface and no hydrogen of their own. A learned potential cooled each from a melt, at 10 K/ps from 1,900 to 700 K, at no pressure. r²SCAN relaxed the cells to zero pressure, though a cube keeps a shear stress of about 1 GPa, and aged them: it put a vacancy (neutral, and +2) or a proton at each O, or a hydride beside each metal atom, relaxed, undid that and relaxed again, and kept any form that was over 0.04 eV lower with no O–O or metal–metal bond. A wider search can still find lower ones. A sputtered or ALD film isn't made so, and its structure may differ.", "known_errors": "At 14 sites of seven such defects in two compositions, r²SCAN's search was repeated with about twice the starts and paths. Two, of F and Cl in an O's place, found lower starts and hadn't ended. Of the others' 14 lowest barriers, eight stayed within 0.05 eV, and six fell, by 3 to 23%, so a lower hop is often missed. Converged again in cells four times as large, in r²SCAN at the lower cutoff, 13 barriers moved by 0.06 eV (root mean square; 4% of their mean), and one of them by about 20%. Another, which moves 26 atoms, didn't converge there. At the same structures, 94 r²SCAN barriers, none of them O₂'s, differed in VASP by 0.05 eV (root mean square; 4% of their mean), and the oxide ion's by 9%. Against the RPA at the same structures, 131 barriers of F, Cl, N₂ and the oxide ion differed by 8% in r²SCAN, 4% in HSE06, 5% in DD-PBE0 and 14% in HISS (root mean squares, over their mean of 1.3 eV). These defects' prefactors weren't tested, and nor was the harmonic approximation.", "lab_check": "We know of no measured barrier or rate that is surely this defect's, so these values are unchecked.", "cell": {"atoms": "In48 Ga24 O108", "side_Å": 13.15, "film's_density_g/cm³": 6.44}, "site": "cell 2, site 101, an O that was chosen at random, apart from its cell's others", "charges": [{"charge": "−1", "start": {"it_is": "a fluoride ion", "its_anions": [{"atom": "F", "its_metals_(and_how_many_O_each_has)": "Ga at 2.07 Å (4 O), In at 2.24 Å (5 O), In at 2.29 Å (6 O)", "Bader_charge_e": -0.81}]}, "search": "21 relaxations at neighbouring places, 18 NEBs and 30 saddles, some of which may be the same", "hops": [{"hop": "F moves to another place", "its_move_Å": 2.35, "its_metals": {"kept": "In", "lost": "InGa", "gained": "Ga"}, "saddles_on_the_way": 1, "film's_change": {"furthest_move": "F by 2.35 Å", "move_over_0.5_Å": "1 F and 4 O", "bonds_broken": "4 In–O and 2 Ga–O", "bonds_made": "3 In–O"}, "saddle": {"its_unstable_mode_moves_most": "F", "its_anions": [{"atom": "F", "its_metals_(and_how_many_O_each_has)": "In at 2.14 Å (5 O), Ga at 2.23 Å (4 O)", "Bader_charge_e": -0.82}], "atoms_within_3.5_Å_of_the_moving_F_xyz": "F 0.00 0.00 0.00; In 0.82 -1.53 -1.24; Ga 1.76 0.50 1.27; Ga -1.76 0.70 -1.45; O 2.00 -1.27 0.64; O 0.72 2.03 1.24; O -2.51 -0.45 -0.22; O -0.55 -0.17 -2.51; Ga -1.90 -1.06 1.45; O -0.36 -1.15 2.50; O -1.49 2.34 -0.60; In -1.42 2.03 1.48; In 0.69 3.08 -0.70; O -2.41 0.50 2.38; O -0.76 -2.78 -1.88; O 2.23 -0.57 -2.56; O 0.00 -3.39 0.64", "imaginary_wavenumber_cm⁻¹": 76}, "end": {"it_is": "a fluoride ion", "its_anions": [{"atom": "F", "its_metals_(and_how_many_O_each_has)": "Ga at 1.89 Å (4 O), In at 2.12 Å (5 O)", "Bader_charge_e": -0.81}]}, "end_over_the_start_eV": {"r²SCAN": 0.45, "HSE06": 0.25, "DD-PBE0": 0.24, "HISS": 0.03, "HSE06, relaxed": 0.24}, "barrier_eV": {"r²SCAN": 0.75, "HSE06": 0.68, "DD-PBE0": 0.68, "HISS": 0.65, "HSE06, relaxed": 0.67}, "barrier's_range_across_methods": {"eV": 0.09, "percent_of_their_mean": 13}, "zero-point_change_eV": 0.0, "rates": {"100 °C": {"prefactor_THz": 8.4, "log10_of_the_rate_per_second": {"r²SCAN": 2.9, "HSE06": 3.8, "DD-PBE0": 3.8, "HISS": 4.1, "HSE06, relaxed": 3.9}, "range_in_decades": 1.2}, "250 °C": {"prefactor_THz": 9.3, "log10_of_the_rate_per_second": {"r²SCAN": 5.8, "HSE06": 6.4, "DD-PBE0": 6.4, "HISS": 6.7, "HSE06, relaxed": 6.5}, "range_in_decades": 0.9}, "400 °C": {"prefactor_THz": 9.7, "log10_of_the_rate_per_second": {"r²SCAN": 7.4, "HSE06": 7.9, "DD-PBE0": 7.9, "HISS": 8.1, "HSE06, relaxed": 8.0}, "range_in_decades": 0.7}}}, {"hop": "F moves to another place", "its_move_Å": 3.56, "its_metals": {"kept": "In", "lost": "InGa", "gained": "In2"}, "saddles_on_the_way": 1, "film's_change": {"furthest_move": "F by 3.56 Å", "move_over_0.5_Å": "1 F, 4 In and 3 O", "bonds_broken": "7 In–O", "bonds_made": "7 In–O"}, "saddle": {"its_unstable_mode_moves_most": "F", "its_anions": [{"atom": "F", "its_metals_(and_how_many_O_each_has)": "In at 2.03 Å (5 O), In at 2.16 Å (5 O)", "Bader_charge_e": -0.8}], "atoms_within_3.5_Å_of_the_moving_F_xyz": "F 0.00 0.00 0.00; In 1.72 0.57 -0.91; In -0.48 -1.29 1.66; O -1.93 -1.57 0.19; O -0.69 0.57 2.57; O 0.62 2.34 -1.30; O 1.58 -1.28 2.10; O 0.77 0.12 -2.85; In -3.03 0.10 -0.26; Ga -1.26 -2.59 -1.11; O 2.73 1.29 0.82; In -0.58 3.14 0.12; O -2.30 2.12 0.73; O -2.53 0.95 -2.15", "imaginary_wavenumber_cm⁻¹": 39}, "end": {"it_is": "a fluoride ion", "its_anions": [{"atom": "F", "its_metals_(and_how_many_O_each_has)": "In at 2.07 Å (5 O), In at 2.32 Å (5 O), In at 2.36 Å (4 O)", "Bader_charge_e": -0.79}]}, "end_over_the_start_eV": {"r²SCAN": 1.07, "HSE06": 0.86, "DD-PBE0": 0.85, "HISS": 0.61}, "barrier_eV": {"r²SCAN": 1.36, "HSE06": 1.08, "DD-PBE0": 1.07, "HISS": 0.8, "HSE06, relaxed": 1.07}, "barrier's_range_across_methods": {"eV": 0.56, "percent_of_their_mean": 52}, "zero-point_change_eV": 0.09, "rates": {"100 °C": {"prefactor_THz": 0.97, "log10_of_the_rate_per_second": {"r²SCAN": -6.3, "HSE06": -2.6, "DD-PBE0": -2.4, "HISS": 1.2, "HSE06, relaxed": -2.4}, "range_in_decades": 7.5}, "250 °C": {"prefactor_THz": 1.6, "log10_of_the_rate_per_second": {"r²SCAN": -0.9, "HSE06": 1.8, "DD-PBE0": 1.9, "HISS": 4.5, "HSE06, relaxed": 1.9}, "range_in_decades": 5.4}, "400 °C": {"prefactor_THz": 2.0, "log10_of_the_rate_per_second": {"r²SCAN": 2.2, "HSE06": 4.2, "DD-PBE0": 4.3, "HISS": 6.3, "HSE06, relaxed": 4.3}, "range_in_decades": 4.2}}, "notes": ["At the end, relaxing in HSE06 led to another structure, with a move of 0.7 Å, so that has no value."]}], "barriers_of_the_other_hops_that_were_found,_in_r²SCAN_at_the_lower_cutoff_eV": [1.79, 2.03, 2.03, 2.08], "notes": ["r²SCAN's search also met a minimum 0.12 eV under the start, with the defect 4.7 Å away and 3 of the atoms moved by over 0.5 Å."]}], "note_on_the_runs": "A run of rough relaxations has up to four, with the time of all and the steps of the longest.", "run_times": ["rough r²SCAN relaxations of a search, in our DFT code, 6 runs (181 atoms): 175 to 952 s each on 4 vCPUs (AMD EPYC, Intel Xeon).", "rough r²SCAN bands, with their saddles and descents, in our DFT code, 18 runs (181 atoms): 980 to 9,875 s each on 4 vCPUs (AMD EPYC, Intel Xeon).", "r²SCAN saddle search and single point, in our DFT code, 2 runs (181 atoms): 286 to 299 s each on 8 vCPUs (AMD EPYC).", "single points in HSE06, DD-PBE0, HISS, with the search for lower states, in our DFT code, 4 runs (181 atoms): 40 to 44 s each on one H100.", "HSE06 saddle search and single point, in our DFT code, 2 runs (181 atoms): 31 to 55 s each on one H100.", "r²SCAN relaxation and single point, in our DFT code, 2 runs (181 atoms): 239 s each on 8 vCPUs (AMD EPYC).", "HSE06 relaxation and single point, in our DFT code, 2 runs (181 atoms): 23 to 26 s each on one H100.", "the whole cell's rough r²SCAN force constants, by finite differences, in our DFT code, 3 runs (181 atoms): 230 to 235 s each on one H100."]}